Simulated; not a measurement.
{"material": "Ti2N", "structure_type": "space group P4_2/mnm", "space_group": "P4_2/mnm (136)", "method": "Plane-wave PAW DFT, on a perfect, fully ordered crystal. r²SCAN, PBEsol and RPBE each relaxed it at 0 K within its space group, and searched its primitive cell for a lower electronic or magnetic state. Each keeps its own lattice. The main method is r²SCAN, whose lattice and moments any further method takes, with no such search. Spin–orbit coupling is left out unless it's named. The values are thermal means at 295 K over the interpolated bands' Fermi surface, of both spins. ρλ is the resistivity times the mean free path if every state has the same path, and at equal specularity and reflection a lower one usually means that walls and grain boundaries cost less. Its mean is that of the mean conductivity. The ballistic conductance is per area of the named plane. Sheets are counted in the double-zone scheme where the space group sticks bands together. A separate HSE06 run did search for a lower state, and the doubts give its result. These values have no lab check of their own.", "conventional_cell_by_method": {"r²SCAN": {"a_A": 4.9349, "c_A": 3.0228}, "PBEsol": {"a_A": 4.9025, "c_A": 3.0034}, "RPBE": {"a_A": 4.9864, "c_A": 3.0537}}, "primitive_cell_in_r²SCAN": {"vectors_A": [[4.9349, 0.0, 0.0], [0.0, 4.9349, 0.0], [0.0, 0.0, 3.0228]], "fractional_sites": [["Ti", 0.297, 0.297, 0.0], ["Ti", 0.703, 0.703, 0.0], ["Ti", 0.203, 0.797, 0.5], ["Ti", 0.797, 0.203, 0.5], ["N", 0.0, 0.0, 0.0], ["N", 0.5, 0.5, 0.5]]}, "by_method": {"r²SCAN": {"rho_lambda_1e-16_ohm_m2": {"along a": 20.5, "along c": 7.39, "mean": 12.9}, "ballistic_conductance_1e15_S_m2": {"(001)": 0.818, "(100)": 0.428, "(110)": 0.424, "(101)": 0.739, "(111)": 0.691, "mean over all planes": 0.582}, "area_of_both_spins_per_A2": 23.7, "mean_speed_1e5_m_s": 4.1, "states_per_eV_and_atom": 0.453}, "PBEsol": {"rho_lambda_1e-16_ohm_m2": {"along a": 19.1, "along c": 7.46, "mean": 12.6}, "ballistic_conductance_1e15_S_m2": {"(001)": 0.822, "(100)": 0.454, "(110)": 0.45, "(101)": 0.746, "(111)": 0.699, "mean over all planes": 0.597}, "area_of_both_spins_per_A2": 24.3, "mean_speed_1e5_m_s": 3.95, "states_per_eV_and_atom": 0.471}, "RPBE": {"rho_lambda_1e-16_ohm_m2": {"along a": 20.2, "along c": 7.67, "mean": 13.1}, "ballistic_conductance_1e15_S_m2": {"(001)": 0.794, "(100)": 0.43, "(110)": 0.427, "(101)": 0.72, "(111)": 0.674, "mean over all planes": 0.573}, "area_of_both_spins_per_A2": 23.4, "mean_speed_1e5_m_s": 3.75, "states_per_eV_and_atom": 0.501}, "r²SCAN with spin–orbit coupling": {"rho_lambda_1e-16_ohm_m2": {"along a": 20.6, "along c": 7.39, "mean": 12.9}, "ballistic_conductance_1e15_S_m2": {"(001)": 0.817, "(100)": 0.427, "(110)": 0.423, "(101)": 0.738, "(111)": 0.69, "mean over all planes": 0.581}, "area_of_both_spins_per_A2": 23.7, "mean_speed_1e5_m_s": 4.09, "states_per_eV_and_atom": 0.454}, "LAK": {"rho_lambda_1e-16_ohm_m2": {"along a": 20.5, "along c": 7.34, "mean": 12.8}, "ballistic_conductance_1e15_S_m2": {"(001)": 0.821, "(100)": 0.426, "(110)": 0.423, "(101)": 0.743, "(111)": 0.694, "mean over all planes": 0.584}, "area_of_both_spins_per_A2": 23.8, "mean_speed_1e5_m_s": 4.22, "states_per_eV_and_atom": 0.444}, "TASK": {"rho_lambda_1e-16_ohm_m2": {"along a": 20.7, "along c": 7.34, "mean": 12.9}, "ballistic_conductance_1e15_S_m2": {"(001)": 0.82, "(100)": 0.424, "(110)": 0.419, "(101)": 0.742, "(111)": 0.692, "mean over all planes": 0.582}, "area_of_both_spins_per_A2": 23.7, "mean_speed_1e5_m_s": 4.35, "states_per_eV_and_atom": 0.428}, "HSE06": {"rho_lambda_1e-16_ohm_m2": {"along a": 21.0, "along c": 7.29, "mean": 12.9}, "ballistic_conductance_1e15_S_m2": {"(001)": 0.823, "(100)": 0.418, "(110)": 0.414, "(101)": 0.744, "(111)": 0.694, "mean over all planes": 0.582}, "area_of_both_spins_per_A2": 23.7, "mean_speed_1e5_m_s": 5.13, "states_per_eV_and_atom": 0.364}}, "mean_rho_lambda": {"range_across_methods_as_percent_of_their_mean": 4.1, "over_copper's_in_the_same_functional": {"r²SCAN": 1.96, "PBEsol": 1.93, "RPBE": 1.89, "r²SCAN with spin–orbit coupling": 1.96, "LAK": 1.95, "TASK": 1.96, "HSE06": 1.96}}, "sheets_in_r²SCAN_at_0_K_with_at_least_1_percent_of_the_area": [{"copies": 1, "form": "open", "percent_of_the_area": 71.0, "mean_speed_1e5_m_s": 3.84}, {"copies": 1, "form": "closed, around holes", "percent_of_the_area": 14.0, "mean_speed_1e5_m_s": 4.86}, {"copies": 4, "form": "closed, around electrons", "percent_of_the_area": 15.0, "mean_speed_1e5_m_s": 4.55}], "percent_of_the_projected_states_within_0.1_eV_of_the_Fermi_level_in_r²SCAN": {"Ti s": 4, "Ti p": 1, "Ti d": 91, "N p": 4}, "notes_on_the_results": {"doubts": ["In HSE06 the program warned of a possible lower state, with a gap or unpaired spins, though true metals can get that warning too. A search of the primitive cell found none."]}, "run_times": ["r²SCAN relaxation of the crystal, with a search for lower electronic states, in the DFT code (6 atoms): 65 s on 32 vCPUs (AMD EPYC 9755).", "PBEsol relaxation of the crystal, with a search for lower electronic states, in the DFT code (6 atoms): 62 s on 32 vCPUs (Intel Xeon).", "RPBE relaxation of the crystal, with a search for lower electronic states, in the DFT code (6 atoms): 59 s on 32 vCPUs (AMD EPYC 9755).", "r²SCAN Fermi surface, in the DFT code (6 atoms): 36 s on 16 vCPUs (Intel Xeon).", "PBEsol Fermi surface, in the DFT code (6 atoms): 11 s on 16 vCPUs (Intel Xeon 6975P-C).", "RPBE Fermi surface, in the DFT code (6 atoms): 10 s on 16 vCPUs (Intel Xeon).", "r²SCAN with spin–orbit coupling Fermi surface, in the DFT code (6 atoms): 65 s on 16 vCPUs (Intel Xeon).", "LAK Fermi surface, in the DFT code (6 atoms): 7 s on 16 vCPUs (AMD EPYC 9R45).", "TASK Fermi surface, in the DFT code (6 atoms): 12 s on 16 vCPUs (Intel Xeon 6975P-C).", "HSE06 Fermi surface, in the DFT code (6 atoms): 61 s on 16 vCPUs (Intel Xeon 6975P-C).", "HSE06 Fermi surface after a search for lower electronic states, in the DFT code (6 atoms): 169 s on 16 vCPUs (AMD EPYC)."]}